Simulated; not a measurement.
{"formula": "Fr2NiCrS4", "space_group": "P-1", "property": "altermagnetism and spin splitting", "method": {"name": "r²SCAN+rVV10", "program": "dft", "known_error": "Its classing of a given order agreed with a second analysis for all 137 antiferromagnets in our tests, so it is as sure as the calculated order and structure."}, "notes": ["These values belong to the calculated collinear order, which may well not be the real one, and another order would have others.", "The values leave out spin–orbit coupling.", "The remaining notes are on the crystal's structure and ground state.", "Nearly all the compounds of Fr from which the hull is built are copies of like elements' compounds, so a missing competing phase is likelier than usual.", "r²SCAN's large moments can open a gap in a chalcogenide or pnictide of Fe, Co or Ni that is really a metal, as FeSe is, though a real gap may also be over twice as wide.", "r²SCAN+rVV10 can choose the wrong magnetic order, or give one to a crystal that really has none."], "caution": "The crystal's structure or ground state is in some doubt; see the notes after the results.", "values": {"is_altermagnet": false, "largest_spin_moment_within_a_sphere_μB": 1.82}, "structure": {"cell": {"a": 7.424, "b": 10.804, "c": 12.691, "alpha": 99.77, "beta": 94.67, "gamma": 107.6}, "sites": [["Fr", "2i", 0.0245, 0.2748, 0.0982], ["Fr", "2i", 0.15, 0.9072, 0.6031], ["Fr", "2i", 0.3485, 0.6073, 0.3981], ["Fr", "2i", 0.4731, 0.2229, 0.8928], ["Ni", "2i", 0.1975, 0.4513, 0.7506], ["Ni", "2i", 0.3221, 0.0769, 0.2489], ["Cr", "2i", 0.0624, 0.813, 0.2511], ["Cr", "2i", 0.4379, 0.6874, 0.7514], ["S", "2i", 0.0306, 0.9557, 0.1542], ["S", "2i", 0.0471, 0.6216, 0.1548], ["S", "2i", 0.1649, 0.2479, 0.6515], ["S", "2i", 0.1646, 0.5929, 0.653], ["S", "2i", 0.3377, 0.2675, 0.3465], ["S", "2i", 0.3386, 0.923, 0.3479], ["S", "2i", 0.4506, 0.873, 0.8502], ["S", "2i", 0.4744, 0.5511, 0.8499]], "relaxed_in": "r²SCAN+rVV10", "starting_structure": "a guess, made by putting other elements into another crystal's structure, with its cell estimated from like compounds, by learned potentials and a fit to DFT's volumes"}, "ground_state": {"method": "r²SCAN+rVV10", "program": "dft", "energy_above_hull_meV_per_atom": 36, "magnetic_order": "antiferromagnetic"}, "notes_on_the_results": {"notes": ["In the calculated order, spins are opposed in all of the Cr2–Ni1 pairs at 2.63 Å and in all of the Cr2–Ni2 pairs at 2.63 Å. An element's sites are numbered as they come in the structure. The real crystal's pattern can be another.", "It isn't an altermagnet, since an inversion takes one spin's atoms to the other's, which makes the two spins' bands the same at every k-point. None of the orders that were searched is one.", "The remaining notes are on the crystal's structure and ground state.", "The crystal's relaxation began in space group Fddd with 16 atoms in the primitive cell, and didn't keep that symmetry.", "The ground state's band edges weren't searched for again with spin–orbit coupling, so its gap with that may be too wide."]}}